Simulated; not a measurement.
{"formula": "KSr3Br7", "space_group": "Cmcm", "property": "orbital make-up of the electronic states", "method": {"name": "r²SCAN+rVV10, with Löwdin's projections of the states", "program": "our DFT code", "known_error": "In our tests on 61 crystals, our DFT code and VASP agreed within 0.05 eV on a centre and 1 point on a share nine times in ten, but another choice of orbitals often changes a share by 10 to 60% of itself, and typically moves a centre by 0.1 eV, or by 0.3 for an early metal's d and 0.7 for a metal's p."}, "notes": ["Our DFT code projects the states on free atoms' orbitals, made orthogonal by Löwdin's method, and our own script averages over energy, so counts and shares are approximate.", "A shell's centre is the mean energy of the middle 80% of its filled states, over all its element's atoms, and its marks are the means around their 10% and 90% points. Its count includes its share of the bonds, so a formally empty shell has one too.", "Energies are from the valence-band top, and states are counted down to −17 eV. A shell may have gaps between its marks, so its centre is a mean and needn't be a level. Weight in a distant band can pull a mark far out, and the centre too.", "The shares of the highest filled and the lowest empty state are means over any states that are degenerate with them. Those within 0.3 eV can differ, since a flatter band nearby can outweigh that state.", "The empty d shell of Sr is projected on for the shares, and not for the counts.", "The d shell of Sr is wide enough to take in part of the neighbours' states, so its weight in the filled states can be too high.", "These states are calculated without spin–orbit coupling, which would split Br 4p.", "The remaining notes are on the crystal's structure and ground state.", "The gap of a halide in r²SCAN+rVV10 is typically 25 to 35% too narrow, by our tests."], "caution": "Some of these results are doubtful; see the notes after them.", "values": {"filled_shells": {"K 3p": {"electrons_per_atom": 6.0, "centre_eV": -11.85, "lower_mark_eV": -12.1, "upper_mark_eV": -11.7}, "Br 4p": {"electrons_per_atom": 5.8, "centre_eV": -1.39, "lower_mark_eV": -2.3, "upper_mark_eV": -0.4}}, "shares_within_0.3_eV_of_the_valence_band_top_percent": {"Br 4p": 97, "Sr 4d": 2, "the rest": 1}, "shares_within_0.3_eV_of_the_conduction_band_bottom_percent": {"Sr 4d": 7, "Br 4p": 2, "the rest": 90}, "shares_of_the_highest_filled_state_percent": {"Br 4p": 99, "the rest": 1}, "shares_of_the_lowest_empty_state_percent": {"Sr 4d": 6, "the rest": 94}}, "structure": {"cell": {"a": 10.826, "b": 14.676, "c": 10.011}, "sites": [["K", "4a", 0, 0, 0], ["Sr", "4b", 0, 0.5, 0], ["Sr", "8g", 0.2288, 0.2374, 0.25], ["Br", "4c", 0, 0.1225, 0.25], ["Br", "4c", 0, 0.3765, 0.25], ["Br", "4c", 0, 0.6471, 0.25], ["Br", "16h", 0.2466, 0.1243, 0.5185]], "relaxed_in": "r²SCAN+rVV10", "starting_structure": "a guess, made by putting other elements into a known structure and scaling its cell"}, "ground_state": {"method": "r²SCAN+rVV10", "program": "our DFT code", "energy_above_hull_meV_per_atom": 84, "magnetic_order": "none"}, "notes_on_the_results": {"notes": ["The highest energy at which K 3p holds most of the states is −11.69 eV, and the next band begins 8.85 eV above that.", "The rest of the states lies in shells that aren't named, such as most elements' outer s, or in no orbital, as between the atoms. At the conduction-band bottom it is so large that the named shells are a poor description. Most metals' empty p shells aren't projected on, so their neighbours' counts and shares take in part of that weight."]}, "run_times": {"this_property": ["Our DFT code, r²SCAN+rVV10 single point with density of states, 2 runs (22 atoms, 3×3×3 k-mesh, 294-point k-mesh for the density of states): 61 to 69 s each on 16 vCPUs (Intel Xeon).", "Of these, the runs added for the analysis of the shells used 18 vCPU-minutes.", "Of these, the runs added for the analysis of the band edges used 16 vCPU-minutes."]}}